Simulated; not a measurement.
{"material": "I-42d CuBSe₂(101) on P4/nmm WO₃(001)", "family": "junctions of semiconductors and insulators", "design": {"substrate": "WO3", "film": "CuBSe2", "fit": 1}, "method": "One abrupt interface between two stoichiometric slabs in vacuum, at 0 K, with the film strained to the substrate. Indices are on the axes of each space group's standard setting. Each crystal was relaxed beforehand in r²SCAN+rVV10 in VASP. The learned potential PET-MAD ranked its faces and endings, and with D3 chose the arrangement, and but for magnetic metals and some other magnets set the film's thinning and inner displacements and each slab's far face, which DFT holds as they are. r²SCAN+rVV10 in our DFT code (PAW, 480 eV, dipole correction) relaxed up to 6 Å on each side of the interface, and the same atoms of each slab alone, for up to three pairs of endings. The values are those of the pair with the highest work of separation less the cost of its two cuts, which is the potential's less what the bare slabs gain in DFT. Band edges are those of the unstrained bulk crystals in HSE06, plus any spin–orbit shift from r²SCAN in VASP, lined up by the atoms' potentials in each slab's middle, and followed to the interface along any field there.", "check_against_measurements": {"summary": "The valence offsets were compared with published measurements on 103 pairs, whatever face was measured, and the conduction offsets on 40, many of them derived from measured gaps. They were 0.91 and 0.93 eV off (root mean square). Half of the valence offsets were within 0.38 eV, but 19 missed by over 1 eV, and the worst by 3.9 eV. Sorted afterwards, those with a face that is said to be made neutral by a partly filled plane, or with a warning of a field, did no better than predicting no change, and those with a gap of over 6 eV were about 1.2 eV off. The work and the dipole are unchecked. About a fifth of the library was added after this comparison: most of its magnets, ordered alloys and semimetals, every crystal of over 24 atoms, and those with Pr, Nd or a noble gas.", "properties": {"valence offset": {"bar": "missed, with a mean error in a change of 0.92 eV, against a bar of 0.35 and 1.76 for predicting no change", "least_change_taken_as_resolved": "0.95 eV"}, "conduction offset": {"bar": "missed, with a mean error in a change of 0.70 eV, against a bar of 0.35 and 1.42 for predicting no change", "least_change_taken_as_resolved": "0.95 eV"}}}, "known_limit": "Our DFT code often warns that a k-mesh, which is shifted off Γ, lacks the crystal's symmetry. For 107 bulk crystals with that warning, the HSE06 gaps were within 0.1 eV of VASP's. Its effect on the slabs is untested.", "warnings": ["Nothing tests how far the two crystals would react in time, or whether this interface could be grown. Other faces, endings or oxygen contents can give very different values."], "caution": "Some of these results are doubtful; see the notes after them.", "substrate": {"formula": "WO3", "space_group": "P4/nmm", "lattice_lengths_A": [5.302, 5.302, 3.92], "face": "(001)", "cells_in_the_ending": 1, "outer_planes_before_relaxing": "O, WO₄ at 2.0 Å, W at 2.3 Å (the cut goes through a plane of O₂, and leaves it partly filled, with O)", "on_the_relaxed_bare_face": "each element's outermost atom lies at a depth of 0.0 Å for O and 1.7 Å for W", "hse06_gap_eV": 1.66, "r2scan_rvv10_gap_without_spin_orbit_coupling_eV": 0.94, "spin_orbit_coupling_included": true, "bare_ionisation_energy_eV": 8.54, "bare_electron_affinity_eV": 6.88}, "film": {"formula": "CuBSe2", "space_group": "I-42d", "lattice_lengths_A": [5.273, 5.273, 9.643], "face": "(101)", "cells_in_the_ending": 1, "outer_planes_before_relaxing": "Cu, Se at 0.6 Å, Cu at 1.2 Å, Se at 1.9 Å", "on_the_relaxed_bare_face": "each element's outermost atom lies at a depth of 0.0 Å for Se, 0.3 Å for Cu and 1.9 Å for B", "note": "The lattice lengths are the unstrained crystal's, and the bare levels the strained film's.", "hse06_gap_eV": 2.34, "r2scan_rvv10_gap_without_spin_orbit_coupling_eV": 1.66, "spin_orbit_coupling_included": true, "bare_ionisation_energy_eV": 5.19, "bare_electron_affinity_eV": 2.84}, "fit": "2 cells of CuBSe₂(101) on 2 of WO₃(001), with [010] along [100], in 56.2 Å² and 160 atoms; the film is strained by +0.5% and −3.5% in the plane and +0.9% along its normal", "values": {"valence_offset_eV": 1.92, "conduction_offset_eV": 2.6, "work_of_separation_J_per_m2": 0.63, "shortest_distance_across_A": 1.91, "interface_dipole_eV": -1.44, "alignment": "a broken gap (type III), with the lower conduction edge in WO₃ and the higher valence edge in CuBSe₂"}, "standard_errors": {"valence_offset_eV": 0.2, "conduction_offset_eV": 0.2, "interface_dipole_eV": 0.2}, "definitions": {"valence_offset_eV": "The film's valence edge less the substrate's.", "conduction_offset_eV": "The film's conduction edge less the substrate's.", "work_of_separation_J_per_m2": "The energy to part the interface into two relaxed slabs, with the film still strained.", "shortest_distance_across_A": "The shortest distance between an atom of the substrate and one of the film.", "interface_dipole_eV": "How far joining raises the film's levels against the substrate's, from where a common vacuum level puts them.", "standard_errors": "Rough allowances for tied endings, a field in a slab, charge in r²SCAN's bands or a semimetal's gap on the k-mesh. They aren't statistical, and leave out the method's own error."}, "search": ["the learned potential PET-MAD, with D3's dispersion, relaxed 32 placings of 2 pairs of endings, and has a work of separation of 0.72 J/m² for this one", "WO₃ ends, before relaxing and in one cell of its face, in O, WO₄ at 2.0 Å, W at 2.3 Å (the cut goes through a plane of O₂, and leaves it partly filled, with O)", "CuBSe₂ ends, before relaxing and in one cell of its face, in Cu, Se at 0.6 Å, Cu at 1.2 Å, Se at 1.9 Å"], "other_endings": ["in the same DFT with CuBSe₂ ending in Se, B at 0.4 Å, Se at 0.9 Å, B at 1.5 Å, which ranks 0.07 J/m² behind: valence offset +1.95 eV, conduction offset +2.63 eV, dipole −0.93 eV and work of separation 0.56 J/m², with a bare ionisation energy of 5.67 eV for CuBSe₂ and B–O nearest across (its joined cell's furthest atom, of B, moved 0.83 Å; less sure, for a field in a slab and charge in r²SCAN's own bands)"], "bonding": "shortest distance across 1.91 Å (Cu–O, the film's atom first); contacts within 1.17 times their covalent radii and 0.7 Å of both atoms' shortest: Cu–O 5.3 per nm² at 1.91–2.04 Å", "structure": {"cell_A": [[5.302, 0.0, 0.0], [0.0, 10.605, 0.0], [0.0, 0.0, 56.0]], "symbols": "O W O O O O W O O W O O O O W O O W O O O O W O O W O O O O W O O W O O O O W O O W O O O O W O O W O O O O W O O W O O O O W O O W O O O O W O O W O O O O W O O W O O O O W O O W O O O O W O Se B Se B Se Cu Se Cu Se B Se B Se Cu Se Cu Se B Se B Se Cu Se Cu Se B Se B Se Cu Se Cu Se B Se B Se Cu Se Cu Se B Se B Se Cu Se Cu Se B Se B Se Cu Se Cu Se B Se B Se Cu Se Cu", "substrate_atoms": 96, "positions_from_the_learned_potential_A": [[5.3, 2.65, 6.91], [0.01, 2.65, 8.59], [3.95, 1.3, 8.87], [1.35, 1.3, 8.87], [1.35, 4.01, 8.86], [3.94, 4.0, 8.86], [2.66, 0.0, 9.28], [5.3, 2.66, 10.91], [2.65, 10.6, 11.0], [0.0, 2.65, 12.67], [3.98, 1.33, 12.93], [1.33, 1.33, 12.93], [1.33, 3.98, 12.93], [3.98, 3.98, 12.93], [2.65, 0.0, 13.18], [0.0, 2.65, 14.84], [2.65, 0.0, 14.94], [0.0, 2.65, 16.59], [3.98, 1.33, 16.85], [1.33, 1.33, 16.85], [1.33, 3.98, 16.85], [3.98, 3.98, 16.85], [2.65, 0.0, 17.1], [0.0, 2.65, 18.76], [2.65, 0.0, 18.86], [0.0, 2.65, 20.51], [3.98, 1.33, 20.77], [1.33, 1.33, 20.77], [1.33, 3.98, 20.77], [3.98, 3.98, 20.77], [2.65, 0.0, 21.02], [0.0, 2.65, 22.68], [2.65, 0.0, 22.78], [0.0, 2.65, 24.43], [3.98, 1.33, 24.69], [1.33, 1.33, 24.69], [1.33, 3.98, 24.69], [3.98, 3.98, 24.69], [2.65, 10.6, 24.95], [0.02, 2.61, 26.7], [2.68, 0.01, 26.74], [5.29, 2.61, 28.41], [4.01, 1.33, 28.86], [1.32, 1.34, 28.8], [1.28, 3.95, 28.87], [3.97, 3.94, 28.72], [2.64, 10.54, 28.9], [2.54, 10.45, 30.7], [5.3, 7.95, 6.91], [0.01, 7.96, 8.59], [3.95, 6.6, 8.87], [1.35, 6.6, 8.87], [1.35, 9.31, 8.86], [3.94, 9.3, 8.86], [2.66, 5.3, 9.28], [5.3, 7.96, 10.91], [2.65, 5.3, 11.0], [0.0, 7.95, 12.67], [3.98, 6.63, 12.93], [1.33, 6.63, 12.93], [1.33, 9.28, 12.93], [3.98, 9.28, 12.93], [2.65, 5.3, 13.18], [0.0, 7.95, 14.84], [2.65, 5.3, 14.94], [0.0, 7.95, 16.59], [3.98, 6.63, 16.85], [1.33, 6.63, 16.85], [1.33, 9.28, 16.85], [3.98, 9.28, 16.85], [2.65, 5.3, 17.1], [0.0, 7.95, 18.76], [2.65, 5.3, 18.86], [0.0, 7.95, 20.51], [3.98, 6.63, 20.77], [1.33, 6.63, 20.77], [1.33, 9.28, 20.77], [3.98, 9.28, 20.77], [2.65, 5.3, 21.02], [0.0, 7.95, 22.68], [2.65, 5.3, 22.78], [0.0, 7.95, 24.43], [3.98, 6.63, 24.69], [1.33, 6.63, 24.69], [1.33, 9.28, 24.69], [3.98, 9.28, 24.69], [2.65, 5.31, 24.92], [5.3, 8.04, 26.56], [2.62, 5.26, 26.71], [5.28, 7.92, 28.27], [3.97, 6.65, 28.49], [1.27, 6.64, 28.61], [1.32, 9.25, 28.65], [4.02, 9.26, 28.78], [2.63, 5.27, 28.82], [2.81, 5.59, 30.52], [2.04, 9.59, 49.09], [1.05, 8.12, 48.23], [1.89, 6.34, 48.39], [3.42, 10.08, 47.67], [4.66, 8.41, 47.3], [3.33, 6.61, 46.49], [5.03, 5.09, 45.9], [0.74, 8.76, 45.4], [2.09, 7.0, 44.52], [0.77, 5.46, 44.16], [4.52, 9.11, 43.59], [3.42, 7.48, 43.01], [4.75, 5.94, 42.65], [0.73, 9.5, 41.81], [2.37, 7.89, 41.26], [0.73, 6.28, 40.7], [4.75, 9.84, 39.86], [3.42, 8.3, 39.51], [4.52, 6.67, 38.92], [3.42, 5.03, 38.34], [2.1, 8.8, 37.98], [0.73, 7.06, 37.14], [2.36, 5.42, 36.61], [3.36, 9.13, 36.02], [4.73, 7.39, 35.22], [3.41, 5.85, 34.87], [1.87, 9.49, 34.21], [0.71, 7.87, 33.65], [2.05, 6.32, 33.4], [3.47, 9.64, 32.34], [0.03, 8.27, 31.76], [3.51, 6.95, 31.66], [4.69, 4.29, 49.09], [3.7, 2.81, 48.23], [4.55, 1.04, 48.39], [0.77, 4.78, 47.67], [2.01, 3.11, 47.3], [0.68, 1.31, 46.49], [2.38, 10.4, 45.9], [3.39, 3.45, 45.4], [4.74, 1.69, 44.52], [3.43, 0.15, 44.16], [1.87, 3.81, 43.59], [0.77, 2.17, 43.01], [2.1, 0.63, 42.65], [3.38, 4.2, 41.81], [5.02, 2.59, 41.26], [3.38, 0.98, 40.7], [2.1, 4.54, 39.86], [0.77, 3.0, 39.51], [1.87, 1.37, 38.92], [0.77, 10.34, 38.34], [4.75, 3.5, 37.98], [3.38, 1.75, 37.14], [5.02, 0.12, 36.6], [0.71, 3.81, 35.98], [2.09, 2.04, 35.22], [0.76, 0.51, 34.84], [4.46, 4.18, 34.22], [3.35, 2.51, 33.61], [4.71, 0.93, 33.33], [1.01, 4.3, 32.87], [2.45, 2.84, 31.86], [1.27, 0.79, 31.85]], "relaxed_positions_A": [[5.3, 2.65, 6.91], [0.01, 2.65, 8.59], [3.95, 1.3, 8.87], [1.35, 1.3, 8.87], [1.35, 4.01, 8.86], [3.94, 4.0, 8.86], [2.66, 0.0, 9.28], [5.3, 2.66, 10.91], [2.65, 10.6, 11.0], [0.0, 2.65, 12.67], [3.98, 1.33, 12.93], [1.33, 1.33, 12.93], [1.33, 3.98, 12.93], [3.98, 3.98, 12.93], [2.65, 0.0, 13.18], [0.0, 2.65, 14.84], [2.65, 0.0, 14.94], [0.0, 2.65, 16.59], [3.98, 1.33, 16.85], [1.33, 1.33, 16.85], [1.33, 3.98, 16.85], [3.98, 3.98, 16.85], [2.65, 0.0, 17.1], [0.0, 2.65, 18.76], [2.65, 0.0, 18.86], [0.0, 2.65, 20.51], [3.98, 1.33, 20.77], [1.33, 1.33, 20.77], [1.33, 3.98, 20.77], [3.98, 3.98, 20.77], [2.65, 0.0, 21.02], [0.0, 2.65, 22.68], [2.65, 0.0, 22.78], [0.0, 2.65, 24.43], [3.98, 1.33, 24.69], [1.33, 1.33, 24.69], [1.33, 3.98, 24.69], [3.98, 3.98, 24.69], [2.65, 10.6, 24.98], [0.03, 2.62, 26.63], [2.68, 0.01, 26.75], [5.29, 2.64, 28.35], [4.03, 1.32, 28.83], [1.33, 1.35, 28.78], [1.27, 3.96, 28.84], [3.97, 3.93, 28.68], [2.65, 10.57, 28.96], [2.55, 10.49, 30.74], [5.3, 7.95, 6.91], [0.01, 7.96, 8.59], [3.95, 6.6, 8.87], [1.35, 6.6, 8.87], [1.35, 9.31, 8.86], [3.94, 9.3, 8.86], [2.66, 5.3, 9.28], [5.3, 7.96, 10.91], [2.65, 5.3, 11.0], [0.0, 7.95, 12.67], [3.98, 6.63, 12.93], [1.33, 6.63, 12.93], [1.33, 9.28, 12.93], [3.98, 9.28, 12.93], [2.65, 5.3, 13.18], [0.0, 7.95, 14.84], [2.65, 5.3, 14.94], [0.0, 7.95, 16.59], [3.98, 6.63, 16.85], [1.33, 6.63, 16.85], [1.33, 9.28, 16.85], [3.98, 9.28, 16.85], [2.65, 5.3, 17.1], [0.0, 7.95, 18.76], [2.65, 5.3, 18.86], [0.0, 7.95, 20.51], [3.98, 6.63, 20.77], [1.33, 6.63, 20.77], [1.33, 9.28, 20.77], [3.98, 9.28, 20.77], [2.65, 5.3, 21.02], [0.0, 7.95, 22.68], [2.65, 5.3, 22.78], [0.0, 7.95, 24.43], [3.98, 6.63, 24.69], [1.33, 6.63, 24.69], [1.33, 9.28, 24.69], [3.98, 9.28, 24.69], [2.65, 5.3, 24.95], [5.31, 8.03, 26.57], [2.62, 5.27, 26.71], [5.3, 7.95, 28.29], [3.99, 6.64, 28.53], [1.29, 6.65, 28.66], [1.32, 9.27, 28.68], [4.01, 9.25, 28.81], [2.64, 5.3, 28.86], [2.82, 5.52, 30.58], [2.03, 9.57, 49.18], [1.04, 8.1, 48.32], [1.88, 6.32, 48.47], [3.41, 10.07, 47.76], [4.64, 8.39, 47.39], [3.32, 6.59, 46.57], [5.02, 5.07, 45.99], [0.73, 8.74, 45.49], [2.07, 6.98, 44.61], [0.76, 5.44, 44.25], [4.51, 9.09, 43.68], [3.41, 7.46, 43.09], [4.74, 5.92, 42.74], [0.72, 9.48, 41.9], [2.36, 7.87, 41.34], [0.72, 6.26, 40.78], [4.74, 9.82, 39.94], [3.41, 8.28, 39.59], [4.51, 6.65, 39.01], [3.41, 5.02, 38.42], [2.09, 8.78, 38.07], [0.72, 7.04, 37.23], [2.34, 5.4, 36.69], [3.33, 9.13, 36.1], [4.71, 7.38, 35.31], [3.39, 5.84, 34.96], [1.86, 9.48, 34.28], [0.67, 7.86, 33.74], [2.03, 6.32, 33.48], [3.42, 9.67, 32.39], [-0.03, 8.25, 31.85], [3.48, 6.89, 31.74], [4.68, 4.27, 49.18], [3.69, 2.8, 48.32], [4.53, 1.02, 48.47], [0.76, 4.76, 47.76], [1.99, 3.09, 47.39], [0.67, 1.29, 46.57], [2.37, 10.38, 45.99], [3.38, 3.44, 45.49], [4.72, 1.68, 44.61], [3.41, 0.13, 44.25], [1.86, 3.79, 43.68], [0.76, 2.15, 43.09], [2.09, 0.62, 42.74], [3.37, 4.18, 41.9], [5.01, 2.57, 41.34], [3.37, 0.96, 40.78], [2.08, 4.52, 39.94], [0.76, 2.98, 39.59], [1.86, 1.35, 39.01], [0.76, 10.32, 38.42], [4.74, 3.48, 38.07], [3.37, 1.74, 37.23], [5.0, 0.1, 36.68], [0.68, 3.8, 36.06], [2.07, 2.03, 35.31], [0.75, 0.5, 34.92], [4.44, 4.18, 34.29], [3.31, 2.51, 33.71], [4.71, 0.93, 33.4], [0.97, 4.33, 32.89], [2.43, 2.84, 31.93], [1.23, 0.81, 31.88]], "largest_force_eV_per_A": 0.048}, "notes_on_the_results": {"warnings": ["The slab of WO₃ carries a field, by which its levels are put 0.17 eV lower at the interface than in its middle. The values are less sure for that.", "WO₃'s bare levels, and so the dipole, are those of its partly filled plane, and may be far from a real surface's. So may the line-up, where the crystals hardly bond.", "In r²SCAN's narrower gaps the two crystals' bands overlap, so charge that passes between them may make the offsets too small."]}, "run_times": ["structure search with the learned potential PET-MAD and D3 (160 atoms): 449 s on 16 vCPUs (AMD EPYC).", "r²SCAN+rVV10 potentials and edges of a bulk crystal in our DFT code, 2 runs (8 atoms): 8 to 9 s each on 16 vCPUs (AMD EPYC, Intel Xeon).", "HSE06 band edges of a bulk crystal in our DFT code, 2 runs (8 atoms): 5 to 15 s each on 16 vCPUs (AMD EPYC).", "r²SCAN+rVV10 relaxation of a slab in our DFT code, 5 runs (64 to 160 atoms): 83 to 2,650 s each on 16 vCPUs (AMD EPYC, Intel Xeon).", "r²SCAN+rVV10 single point of a slab in our DFT code, 5 runs (64 to 160 atoms): 44 to 438 s each on 16 vCPUs (AMD EPYC, Intel Xeon)."]}